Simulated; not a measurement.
{"series": "On oxides, PCl₃ hands one Cl to a metal atom, while the rest of it bonds to an O atom", "what_changes": "the surface", "about": "These values are gathered from the members' own records, and the series may have further members that aren't given here. A pair of members is compared in the methods that have both. The methods disagree on it if two put it in opposite orders, each by more than any stated margin, and it's otherwise too close to tell if one is within that margin. Signs are counted likewise. A percentage is null where the mean size is within the margin. Agreement between methods doesn't show that they're right.", "quantities": [{"quantity": "the barrier from the lowest earlier minimum on the surface to the saddle, in eV", "methods_and_checks": [{"for": ["amorphous SiO₂ with 1.4 free OH per nm²"], "about": "A model of a step in thermal atomic layer etching. Materials and reagents are varied systematically, so this pair needn't be a known or workable etch. A star marks what is bound to the surface. Each gas is the one written molecule, though some would condense or form dimers, as those of Al and Ga do strongly. Plane-wave PAW DFT on slabs in the DFT code, with no zero-point terms. A learned potential proposed the structures, r²SCAN+rVV10 converged them, and any other method is a single point on those. This sort of step hasn't been checked against measurements on surfaces. RPBE has no dispersion term, so can put a state that dispersion binds, as it does a large adsorbed molecule, far too high. The methods' agreement is therefore also counted without it. A value “on a cluster” is a hybrid's on the slab, corrected to the named method on a cluster that is cut from it, and so isn't independent of that hybrid's. A search with twice the effort and another seed led DFT to a highest saddle or a product over 0.1 eV lower in 8 of 28 repeated cases (by up to 1.19 eV), and to another sort of outcome in 3. On bare oxides alone, it found a lower one in 4 of 7. Products in which the halogen has also taken the site of one of the surface's O weren't sought, so the series leave out the few that turned up. "}, {"for": ["bare MgO(100)", "bare amorphous Al₂O₃", "bare amorphous HfO₂", "bare bixbyite In₂O₃(111)", "bare bixbyite Y₂O₃(111)", "bare monoclinic HfO₂(-111)", "bare monoclinic ZrO₂(-111)", "bare rutile SnO₂(110)", "bare rutile TiO₂(110)", "bare wurtzite ZnO(10-10)", "bare α-Al₂O₃(0001)", "bare α-MoO₃(010)", "bare β-Ga₂O₃(010)"], "about": "A model of a step in thermal atomic layer etching. Materials and reagents are varied systematically, so this pair needn't be a known or workable etch. A star marks what is bound to the surface. Each gas is the one written molecule, though some would condense or form dimers, as those of Al and Ga do strongly. Plane-wave PAW DFT on slabs in the DFT code, with no zero-point terms. A learned potential proposed the structures, r²SCAN+rVV10 converged them, and any other method is a single point on those. This sort of step hasn't been checked against measurements on surfaces. RPBE has no dispersion term, so can put a state that dispersion binds, as it does a large adsorbed molecule, far too high. The methods' agreement is therefore also counted without it. A search with twice the effort and another seed led DFT to a highest saddle or a product over 0.1 eV lower in 8 of 28 repeated cases (by up to 1.19 eV), and to another sort of outcome in 3. On bare oxides alone, it found a lower one in 4 of 7. Products in which the halogen has also taken the site of one of the surface's O weren't sought, so the series leave out the few that turned up. "}], "members": [{"member": "amorphous SiO₂ with 1.4 free OH per nm²", "note": "O* + PCl₃ → O–PCl₂* + Cl*. P goes to a bridging O of the same Si atom. The reacting Si is in a strained three-membered ring, so it's probably more reactive than most of a silica surface. It's on the prepared surface, which can rebuild to a lower form. Its own record lists a doubt. ", "r²SCAN+rVV10": 1.54, "CCSD(T) on a cluster": 1.85, "HSE06-D3(BJ)": 1.7, "rev-vdW-DF2": 1.49, "RPBE": 1.6, "ωB97M-V": 1.73}, {"member": "bare MgO(100)", "note": "O* + PCl₃ → O–PCl₂* + Cl*. P goes to a bridging O that isn't bonded to that Mg atom. The P–O bond is already made at the path's start, so its saddle is only a later part's, and an earlier one may lie higher. Its path's highest saddle is another motion's."}, {"member": "bare amorphous Al₂O₃", "note": "O* + PCl₃ → O–PCl₂* + Cl*. P goes to a bridging O of the same Al atom. A path with no barrier was found."}, {"member": "bare amorphous HfO₂", "note": "O* + PCl₃ → O–PCl₂* + Cl*. P goes to a bridging O that isn't bonded to that Hf atom. A path with no barrier was found."}, {"member": "bare bixbyite In₂O₃(111)", "note": "No reliable value was found."}, {"member": "bare bixbyite Y₂O₃(111)", "note": "O* + PCl₃ → O–PCl₂* + Cl*. P goes to a bridging O of the same Y atom. Another pose relaxed to a reacted state, so there may be an easier way. The P–O bond forms before the path's start. Any barrier on the way into that adduct is unknown. DFT also followed a path whose top lies 0.21 eV lower. The ligand lands beside the reacting atom. Its own record lists a doubt. ", "r²SCAN+rVV10": 0.14, "HSE06-D3(BJ)": 0.2, "rev-vdW-DF2": 0.12, "RPBE": 0.16, "ωB97M-V": 0.18}, {"member": "bare monoclinic HfO₂(-111)", "note": "O* + PCl₃ → O–PCl₂* + Cl*. P goes to a bridging O of the same Hf atom. The P–O bond forms before the path's start. Any barrier on the way into that adduct is unknown. The ligand lands beside the reacting atom.", "r²SCAN+rVV10": 0.05, "HSE06-D3(BJ)": 0.08, "rev-vdW-DF2": 0.04, "RPBE": 0.07, "ωB97M-V": 0.05}, {"member": "bare monoclinic ZrO₂(-111)", "note": "O* + PCl₃ → O–PCl₂* + Cl*. P goes to a bridging O of the same Zr atom. The P–O bond is already made at the path's start, so its saddle is only a later part's, and an earlier one may lie higher. The ligand lands beside the reacting atom. Its own record lists a doubt.", "r²SCAN+rVV10": 0.05, "HSE06-D3(BJ)": 0.09, "rev-vdW-DF2": 0.05, "RPBE": 0.07, "ωB97M-V": 0.05}, {"member": "bare rutile SnO₂(110)", "note": "O* + PCl₃ → O–PCl₂* + Cl*. P goes to a bridging O that isn't bonded to that Sn atom. Another pose relaxed to a reacted state, so there may be an easier way. Its own record lists a doubt.", "r²SCAN+rVV10": 0.06, "HSE06-D3(BJ)": 0.11, "rev-vdW-DF2": 0.01, "RPBE": 0.13}, {"member": "bare rutile TiO₂(110)", "note": "O* + PCl₃ → O–PCl₂* + Cl*. P goes to a bridging O of the same Ti atom. The total spin changes on the way. The P–O bond is already made at the path's start, so its saddle is only a later part's, and an earlier one may lie higher. Other bonds have also changed by the path's end. Another bond has changed by its saddle, so its barrier may be partly another reaction's. The gap all but closes on the way. HSE06-D3(BJ), RPBE and rev-vdW-DF2 are less sure here. Its own record lists a doubt.", "r²SCAN+rVV10": 0.01, "HSE06-D3(BJ)": -0.01, "rev-vdW-DF2": 0.03, "RPBE": 0.02}, {"member": "bare wurtzite ZnO(10-10)", "note": "O* + PCl₃ → O–PCl₂* + Cl*. P goes to a bridging O of the same Zn atom. A path with no barrier was found."}, {"member": "bare α-Al₂O₃(0001)", "note": "O* + PCl₃ → O–PCl₂* + Cl*. P goes to a bridging O of the same Al atom. A path with no barrier was found."}, {"member": "bare α-MoO₃(010)", "note": "O* + PCl₃ → O–PCl₂* + Cl*. P goes to a bridging O that isn't bonded to that Mo atom. No path was found."}, {"member": "bare β-Ga₂O₃(010)", "note": "O* + PCl₃ → O–PCl₂* + Cl*. P goes to a bridging O of the same Ga atom. It's on the prepared surface, which can rebuild to a lower form. A path with no barrier was found."}], "agreement": {"margin": 0.03, "all methods but CCSD(T) on a cluster and RPBE": {"on_each_member's_sign": {"agree": 4, "disagree": 0, "too_close_to_tell": 2}, "on_each_pair's_order": {"agree": 9, "disagree": 0, "too_close_to_tell": 6}}, "all methods": {"on_each_member's_sign": {"agree": 4, "disagree": 0, "too_close_to_tell": 2}, "on_each_pair's_order": {"agree": 8, "disagree": 1, "too_close_to_tell": 6}}, "HSE06-D3(BJ) against r²SCAN+rVV10": {"on_each_member's_sign": {"agree": 5, "disagree": 0, "too_close_to_tell": 1}, "on_each_pair's_order": {"agree": 12, "disagree": 0, "too_close_to_tell": 3}, "mean_difference": 0.0533, "mean_absolute_difference_as_percent_of_the_mean_size": 19.5, "mean_absolute_difference_in_changes_between_members_as_percent_of_their_mean_size": 12.6}, "rev-vdW-DF2 against r²SCAN+rVV10": {"on_each_member's_sign": {"agree": 4, "disagree": 0, "too_close_to_tell": 2}, "on_each_pair's_order": {"agree": 9, "disagree": 0, "too_close_to_tell": 6}, "mean_difference": -0.0183, "mean_absolute_difference_as_percent_of_the_mean_size": 8.1, "mean_absolute_difference_in_changes_between_members_as_percent_of_their_mean_size": 6.4}, "ωB97M-V against r²SCAN+rVV10": {"on_each_member's_sign": {"agree": 4, "disagree": 0}, "on_each_pair's_order": {"agree": 5, "disagree": 0, "too_close_to_tell": 1}, "mean_difference": 0.0575, "mean_absolute_difference_as_percent_of_the_mean_size": 12.9, "mean_absolute_difference_in_changes_between_members_as_percent_of_their_mean_size": 13.4}, "RPBE against r²SCAN+rVV10": {"on_each_member's_sign": {"agree": 5, "disagree": 0, "too_close_to_tell": 1}, "on_each_pair's_order": {"agree": 11, "disagree": 0, "too_close_to_tell": 4}, "mean_difference": 0.0333, "mean_absolute_difference_as_percent_of_the_mean_size": 10.8, "mean_absolute_difference_in_changes_between_members_as_percent_of_their_mean_size": 5.3}}}, {"quantity": "the largest rise on the whole way from the reactants to the products, any desorption included, in eV", "methods_and_checks": [{"for": ["amorphous SiO₂ with 1.4 free OH per nm²"], "about": "A model of a step in thermal atomic layer etching. Materials and reagents are varied systematically, so this pair needn't be a known or workable etch. A star marks what is bound to the surface. Each gas is the one written molecule, though some would condense or form dimers, as those of Al and Ga do strongly. Plane-wave PAW DFT on slabs in the DFT code, with no zero-point terms. A learned potential proposed the structures, r²SCAN+rVV10 converged them, and any other method is a single point on those. This sort of step hasn't been checked against measurements on surfaces. RPBE has no dispersion term, so can put a state that dispersion binds, as it does a large adsorbed molecule, far too high. The methods' agreement is therefore also counted without it. A value “on a cluster” is a hybrid's on the slab, corrected to the named method on a cluster that is cut from it, and so isn't independent of that hybrid's. A search with twice the effort and another seed led DFT to a highest saddle or a product over 0.1 eV lower in 8 of 28 repeated cases (by up to 1.19 eV), and to another sort of outcome in 3. On bare oxides alone, it found a lower one in 4 of 7. Products in which the halogen has also taken the site of one of the surface's O weren't sought, so the series leave out the few that turned up. "}, {"for": ["bare MgO(100)", "bare amorphous Al₂O₃", "bare amorphous HfO₂", "bare bixbyite In₂O₃(111)", "bare bixbyite Y₂O₃(111)", "bare monoclinic HfO₂(-111)", "bare monoclinic ZrO₂(-111)", "bare rutile SnO₂(110)", "bare rutile TiO₂(110)", "bare wurtzite ZnO(10-10)", "bare α-Al₂O₃(0001)", "bare α-MoO₃(010)", "bare β-Ga₂O₃(010)"], "about": "A model of a step in thermal atomic layer etching. Materials and reagents are varied systematically, so this pair needn't be a known or workable etch. A star marks what is bound to the surface. Each gas is the one written molecule, though some would condense or form dimers, as those of Al and Ga do strongly. Plane-wave PAW DFT on slabs in the DFT code, with no zero-point terms. A learned potential proposed the structures, r²SCAN+rVV10 converged them, and any other method is a single point on those. This sort of step hasn't been checked against measurements on surfaces. RPBE has no dispersion term, so can put a state that dispersion binds, as it does a large adsorbed molecule, far too high. The methods' agreement is therefore also counted without it. A search with twice the effort and another seed led DFT to a highest saddle or a product over 0.1 eV lower in 8 of 28 repeated cases (by up to 1.19 eV), and to another sort of outcome in 3. On bare oxides alone, it found a lower one in 4 of 7. Products in which the halogen has also taken the site of one of the surface's O weren't sought, so the series leave out the few that turned up. "}], "members": [{"member": "amorphous SiO₂ with 1.4 free OH per nm²", "note": "O* + PCl₃ → O–PCl₂* + Cl*. P goes to a bridging O of the same Si atom. The reacting Si is in a strained three-membered ring, so it's probably more reactive than most of a silica surface. It's on the prepared surface, which can rebuild to a lower form. Its own record lists a doubt. ", "r²SCAN+rVV10": 1.54, "CCSD(T) on a cluster": 1.85, "HSE06-D3(BJ)": 1.7, "rev-vdW-DF2": 1.49, "RPBE": 2.03, "ωB97M-V": 1.73}, {"member": "bare MgO(100)", "note": "O* + PCl₃ → O–PCl₂* + Cl*. P goes to a bridging O that isn't bonded to that Mg atom. The P–O bond is already made at the path's start, so its saddle is only a later part's, and an earlier one may lie higher. Its path's highest saddle is another motion's."}, {"member": "bare amorphous Al₂O₃", "note": "O* + PCl₃ → O–PCl₂* + Cl*. P goes to a bridging O of the same Al atom. A path with no barrier was found. The rise from the adsorbed complex is unknown."}, {"member": "bare amorphous HfO₂", "note": "O* + PCl₃ → O–PCl₂* + Cl*. P goes to a bridging O that isn't bonded to that Hf atom. No saddle was found on its path. Its own record lists a doubt.", "r²SCAN+rVV10": 0.0}, {"member": "bare bixbyite In₂O₃(111)", "note": "No reliable value was found."}, {"member": "bare bixbyite Y₂O₃(111)", "note": "O* + PCl₃ → O–PCl₂* + Cl*. P goes to a bridging O of the same Y atom. Another pose relaxed to a reacted state, so there may be an easier way. The P–O bond forms before the path's start. Any barrier on the way into that adduct is unknown. DFT also followed a path whose top lies 0.21 eV lower. The ligand lands beside the reacting atom. Its own record lists a doubt. ", "r²SCAN+rVV10": 0.14, "HSE06-D3(BJ)": 0.2, "rev-vdW-DF2": 0.12, "RPBE": 0.25, "ωB97M-V": 0.18}, {"member": "bare monoclinic HfO₂(-111)", "note": "O* + PCl₃ → O–PCl₂* + Cl*. P goes to a bridging O of the same Hf atom. The P–O bond forms before the path's start. Any barrier on the way into that adduct is unknown. The ligand lands beside the reacting atom.", "r²SCAN+rVV10": 0.05, "HSE06-D3(BJ)": 0.08, "rev-vdW-DF2": 0.04, "RPBE": 0.4, "ωB97M-V": 0.05}, {"member": "bare monoclinic ZrO₂(-111)", "note": "O* + PCl₃ → O–PCl₂* + Cl*. P goes to a bridging O of the same Zr atom. The P–O bond is already made at the path's start, so its saddle is only a later part's, and an earlier one may lie higher. The ligand lands beside the reacting atom. Its own record lists a doubt.", "r²SCAN+rVV10": 0.05, "HSE06-D3(BJ)": 0.09, "rev-vdW-DF2": 0.05, "RPBE": 0.42, "ωB97M-V": 0.05}, {"member": "bare rutile SnO₂(110)", "note": "O* + PCl₃ → O–PCl₂* + Cl*. P goes to a bridging O that isn't bonded to that Sn atom. Another pose relaxed to a reacted state, so there may be an easier way. Its own record lists a doubt.", "r²SCAN+rVV10": 0.06, "HSE06-D3(BJ)": 0.11, "rev-vdW-DF2": 0.01, "RPBE": 0.29}, {"member": "bare rutile TiO₂(110)", "note": "O* + PCl₃ → O–PCl₂* + Cl*. P goes to a bridging O of the same Ti atom. The total spin changes on the way. The P–O bond is already made at the path's start, so its saddle is only a later part's, and an earlier one may lie higher. Other bonds have also changed by the path's end. Another bond has changed by its saddle, so its barrier may be partly another reaction's. The gap all but closes on the way. HSE06-D3(BJ), RPBE and rev-vdW-DF2 are less sure here. Its own record lists a doubt.", "r²SCAN+rVV10": 0.01, "HSE06-D3(BJ)": 0.0, "rev-vdW-DF2": 0.03, "RPBE": 1.3}, {"member": "bare wurtzite ZnO(10-10)", "note": "O* + PCl₃ → O–PCl₂* + Cl*. P goes to a bridging O of the same Zn atom. No saddle was found on its path. Its own record lists a doubt.", "r²SCAN+rVV10": 0.0}, {"member": "bare α-Al₂O₃(0001)", "note": "O* + PCl₃ → O–PCl₂* + Cl*. P goes to a bridging O of the same Al atom. No saddle was found on its path. Its own record lists a doubt.", "r²SCAN+rVV10": 0.0}, {"member": "bare α-MoO₃(010)", "note": "O* + PCl₃ → O–PCl₂* + Cl*. P goes to a bridging O that isn't bonded to that Mo atom. No path was found."}, {"member": "bare β-Ga₂O₃(010)", "note": "O* + PCl₃ → O–PCl₂* + Cl*. P goes to a bridging O of the same Ga atom. It's on the prepared surface, which can rebuild to a lower form. A path with no barrier was found. The rise from the adsorbed complex is unknown."}], "agreement": {"margin": 0.03, "all methods but CCSD(T) on a cluster and RPBE": {"on_each_member's_sign": {"agree": 4, "disagree": 0, "too_close_to_tell": 2}, "on_each_pair's_order": {"agree": 9, "disagree": 0, "too_close_to_tell": 6}}, "all methods": {"on_each_member's_sign": {"agree": 4, "disagree": 0, "too_close_to_tell": 2}, "on_each_pair's_order": {"agree": 5, "disagree": 7, "too_close_to_tell": 3}}, "HSE06-D3(BJ) against r²SCAN+rVV10": {"on_each_member's_sign": {"agree": 5, "disagree": 0, "too_close_to_tell": 1}, "on_each_pair's_order": {"agree": 12, "disagree": 0, "too_close_to_tell": 3}, "mean_difference": 0.055, "mean_absolute_difference_as_percent_of_the_mean_size": 18.9, "mean_absolute_difference_in_changes_between_members_as_percent_of_their_mean_size": 12.0}, "rev-vdW-DF2 against r²SCAN+rVV10": {"on_each_member's_sign": {"agree": 4, "disagree": 0, "too_close_to_tell": 2}, "on_each_pair's_order": {"agree": 9, "disagree": 0, "too_close_to_tell": 6}, "mean_difference": -0.0183, "mean_absolute_difference_as_percent_of_the_mean_size": 8.1, "mean_absolute_difference_in_changes_between_members_as_percent_of_their_mean_size": 6.4}, "ωB97M-V against r²SCAN+rVV10": {"on_each_member's_sign": {"agree": 4, "disagree": 0}, "on_each_pair's_order": {"agree": 5, "disagree": 0, "too_close_to_tell": 1}, "mean_difference": 0.0575, "mean_absolute_difference_as_percent_of_the_mean_size": 12.9, "mean_absolute_difference_in_changes_between_members_as_percent_of_their_mean_size": 13.4}, "RPBE against r²SCAN+rVV10": {"on_each_member's_sign": {"agree": 5, "disagree": 0, "too_close_to_tell": 1}, "on_each_pair's_order": {"agree": 5, "disagree": 7, "too_close_to_tell": 3}, "mean_difference": 0.473, "mean_absolute_difference_as_percent_of_the_mean_size": 153.5, "mean_absolute_difference_in_changes_between_members_as_percent_of_their_mean_size": 84.5}}}, {"quantity": "the saddle's energy from the gas, in eV", "methods_and_checks": [{"for": ["amorphous SiO₂ with 1.4 free OH per nm²"], "about": "A model of a step in thermal atomic layer etching. Materials and reagents are varied systematically, so this pair needn't be a known or workable etch. A star marks what is bound to the surface. Each gas is the one written molecule, though some would condense or form dimers, as those of Al and Ga do strongly. Plane-wave PAW DFT on slabs in the DFT code, with no zero-point terms. A learned potential proposed the structures, r²SCAN+rVV10 converged them, and any other method is a single point on those. This sort of step hasn't been checked against measurements on surfaces. RPBE has no dispersion term, so can put a state that dispersion binds, as it does a large adsorbed molecule, far too high. The methods' agreement is therefore also counted without it. A value “on a cluster” is a hybrid's on the slab, corrected to the named method on a cluster that is cut from it, and so isn't independent of that hybrid's. A search with twice the effort and another seed led DFT to a highest saddle or a product over 0.1 eV lower in 8 of 28 repeated cases (by up to 1.19 eV), and to another sort of outcome in 3. On bare oxides alone, it found a lower one in 4 of 7. Products in which the halogen has also taken the site of one of the surface's O weren't sought, so the series leave out the few that turned up. "}, {"for": ["bare MgO(100)", "bare amorphous Al₂O₃", "bare amorphous HfO₂", "bare bixbyite In₂O₃(111)", "bare bixbyite Y₂O₃(111)", "bare monoclinic HfO₂(-111)", "bare monoclinic ZrO₂(-111)", "bare rutile SnO₂(110)", "bare rutile TiO₂(110)", "bare wurtzite ZnO(10-10)", "bare α-Al₂O₃(0001)", "bare α-MoO₃(010)", "bare β-Ga₂O₃(010)"], "about": "A model of a step in thermal atomic layer etching. Materials and reagents are varied systematically, so this pair needn't be a known or workable etch. A star marks what is bound to the surface. Each gas is the one written molecule, though some would condense or form dimers, as those of Al and Ga do strongly. Plane-wave PAW DFT on slabs in the DFT code, with no zero-point terms. A learned potential proposed the structures, r²SCAN+rVV10 converged them, and any other method is a single point on those. This sort of step hasn't been checked against measurements on surfaces. RPBE has no dispersion term, so can put a state that dispersion binds, as it does a large adsorbed molecule, far too high. The methods' agreement is therefore also counted without it. A search with twice the effort and another seed led DFT to a highest saddle or a product over 0.1 eV lower in 8 of 28 repeated cases (by up to 1.19 eV), and to another sort of outcome in 3. On bare oxides alone, it found a lower one in 4 of 7. Products in which the halogen has also taken the site of one of the surface's O weren't sought, so the series leave out the few that turned up. "}], "members": [{"member": "amorphous SiO₂ with 1.4 free OH per nm²", "note": "O* + PCl₃ → O–PCl₂* + Cl*. P goes to a bridging O of the same Si atom. The reacting Si is in a strained three-membered ring, so it's probably more reactive than most of a silica surface. It's on the prepared surface, which can rebuild to a lower form. Its own record lists a doubt. ", "r²SCAN+rVV10": 0.93, "CCSD(T) on a cluster": 1.18, "HSE06-D3(BJ)": 0.96, "rev-vdW-DF2": 0.95, "RPBE": 2.03, "ωB97M-V": 1.05}, {"member": "bare MgO(100)", "note": "O* + PCl₃ → O–PCl₂* + Cl*. P goes to a bridging O that isn't bonded to that Mg atom. The P–O bond is already made at the path's start, so its saddle is only a later part's, and an earlier one may lie higher. Its path's highest saddle is another motion's."}, {"member": "bare amorphous Al₂O₃", "note": "O* + PCl₃ → O–PCl₂* + Cl*. P goes to a bridging O of the same Al atom. A path with no barrier was found."}, {"member": "bare amorphous HfO₂", "note": "O* + PCl₃ → O–PCl₂* + Cl*. P goes to a bridging O that isn't bonded to that Hf atom. A path with no barrier was found."}, {"member": "bare bixbyite In₂O₃(111)", "note": "No reliable value was found."}, {"member": "bare bixbyite Y₂O₃(111)", "note": "O* + PCl₃ → O–PCl₂* + Cl*. P goes to a bridging O of the same Y atom. Another pose relaxed to a reacted state, so there may be an easier way. The P–O bond forms before the path's start. Any barrier on the way into that adduct is unknown. DFT also followed a path whose top lies 0.21 eV lower. The ligand lands beside the reacting atom. Its own record lists a doubt. ", "r²SCAN+rVV10": -0.89, "HSE06-D3(BJ)": -1.08, "rev-vdW-DF2": -0.69, "RPBE": 0.25, "ωB97M-V": -0.77}, {"member": "bare monoclinic HfO₂(-111)", "note": "O* + PCl₃ → O–PCl₂* + Cl*. P goes to a bridging O of the same Hf atom. The P–O bond forms before the path's start. Any barrier on the way into that adduct is unknown. The ligand lands beside the reacting atom.", "r²SCAN+rVV10": -1.07, "HSE06-D3(BJ)": -1.18, "rev-vdW-DF2": -0.85, "RPBE": 0.4, "ωB97M-V": -1.06}, {"member": "bare monoclinic ZrO₂(-111)", "note": "O* + PCl₃ → O–PCl₂* + Cl*. P goes to a bridging O of the same Zr atom. The P–O bond is already made at the path's start, so its saddle is only a later part's, and an earlier one may lie higher. The ligand lands beside the reacting atom. Its own record lists a doubt.", "r²SCAN+rVV10": -1.0, "HSE06-D3(BJ)": -1.15, "rev-vdW-DF2": -0.81, "RPBE": 0.42, "ωB97M-V": -1.0}, {"member": "bare rutile SnO₂(110)", "note": "O* + PCl₃ → O–PCl₂* + Cl*. P goes to a bridging O that isn't bonded to that Sn atom. Another pose relaxed to a reacted state, so there may be an easier way. Its own record lists a doubt.", "r²SCAN+rVV10": -1.21, "HSE06-D3(BJ)": -1.19, "rev-vdW-DF2": -1.06, "RPBE": 0.29}, {"member": "bare rutile TiO₂(110)", "note": "O* + PCl₃ → O–PCl₂* + Cl*. P goes to a bridging O of the same Ti atom. The total spin changes on the way. The P–O bond is already made at the path's start, so its saddle is only a later part's, and an earlier one may lie higher. Other bonds have also changed by the path's end. Another bond has changed by its saddle, so its barrier may be partly another reaction's. The gap all but closes on the way. HSE06-D3(BJ), RPBE and rev-vdW-DF2 are less sure here. Its own record lists a doubt.", "r²SCAN+rVV10": -0.82, "HSE06-D3(BJ)": -0.65, "rev-vdW-DF2": -0.48, "RPBE": 1.3}, {"member": "bare wurtzite ZnO(10-10)", "note": "O* + PCl₃ → O–PCl₂* + Cl*. P goes to a bridging O of the same Zn atom. A path with no barrier was found."}, {"member": "bare α-Al₂O₃(0001)", "note": "O* + PCl₃ → O–PCl₂* + Cl*. P goes to a bridging O of the same Al atom. A path with no barrier was found."}, {"member": "bare α-MoO₃(010)", "note": "O* + PCl₃ → O–PCl₂* + Cl*. P goes to a bridging O that isn't bonded to that Mo atom. No path was found."}, {"member": "bare β-Ga₂O₃(010)", "note": "O* + PCl₃ → O–PCl₂* + Cl*. P goes to a bridging O of the same Ga atom. It's on the prepared surface, which can rebuild to a lower form. A path with no barrier was found."}], "agreement": {"margin": 0.03, "all methods but CCSD(T) on a cluster and RPBE": {"on_each_member's_sign": {"agree": 6, "disagree": 0}, "on_each_pair's_order": {"agree": 13, "disagree": 0, "too_close_to_tell": 2}}, "all methods": {"on_each_member's_sign": {"agree": 1, "disagree": 5}, "on_each_pair's_order": {"agree": 10, "disagree": 3, "too_close_to_tell": 2}}, "HSE06-D3(BJ) against r²SCAN+rVV10": {"on_each_member's_sign": {"agree": 6, "disagree": 0}, "on_each_pair's_order": {"agree": 13, "disagree": 0, "too_close_to_tell": 2}, "mean_difference": -0.0383, "mean_absolute_difference_as_percent_of_the_mean_size": 11.3, "mean_absolute_difference_in_changes_between_members_as_percent_of_their_mean_size": 21.4}, "rev-vdW-DF2 against r²SCAN+rVV10": {"on_each_member's_sign": {"agree": 6, "disagree": 0}, "on_each_pair's_order": {"agree": 15, "disagree": 0}, "mean_difference": 0.187, "mean_absolute_difference_as_percent_of_the_mean_size": 18.9, "mean_absolute_difference_in_changes_between_members_as_percent_of_their_mean_size": 15.7}, "ωB97M-V against r²SCAN+rVV10": {"on_each_member's_sign": {"agree": 4, "disagree": 0}, "on_each_pair's_order": {"agree": 6, "disagree": 0}, "mean_difference": 0.0625, "mean_absolute_difference_as_percent_of_the_mean_size": 6.4, "mean_absolute_difference_in_changes_between_members_as_percent_of_their_mean_size": 7.7}, "RPBE against r²SCAN+rVV10": {"on_each_member's_sign": {"agree": 1, "disagree": 5}, "on_each_pair's_order": {"agree": 11, "disagree": 3, "too_close_to_tell": 1}, "mean_difference": 1.46, "mean_absolute_difference_as_percent_of_the_mean_size": 147.8, "mean_absolute_difference_in_changes_between_members_as_percent_of_their_mean_size": 53.9}}}, {"quantity": "the adsorption energy, in eV", "methods_and_checks": [{"for": ["amorphous SiO₂ with 1.4 free OH per nm²"], "about": "A model of a step in thermal atomic layer etching. Materials and reagents are varied systematically, so this pair needn't be a known or workable etch. A star marks what is bound to the surface. Each gas is the one written molecule, though some would condense or form dimers, as those of Al and Ga do strongly. Plane-wave PAW DFT on slabs in the DFT code, with no zero-point terms. A learned potential proposed the structures, r²SCAN+rVV10 converged them, and any other method is a single point on those. This sort of step hasn't been checked against measurements on surfaces. RPBE has no dispersion term, so can put a state that dispersion binds, as it does a large adsorbed molecule, far too high. The methods' agreement is therefore also counted without it. A value “on a cluster” is a hybrid's on the slab, corrected to the named method on a cluster that is cut from it, and so isn't independent of that hybrid's. A search with twice the effort and another seed led DFT to a highest saddle or a product over 0.1 eV lower in 8 of 28 repeated cases (by up to 1.19 eV), and to another sort of outcome in 3. On bare oxides alone, it found a lower one in 4 of 7. Products in which the halogen has also taken the site of one of the surface's O weren't sought, so the series leave out the few that turned up. "}, {"for": ["bare MgO(100)", "bare amorphous Al₂O₃", "bare bixbyite In₂O₃(111)", "bare bixbyite Y₂O₃(111)", "bare monoclinic HfO₂(-111)", "bare monoclinic ZrO₂(-111)", "bare rutile SnO₂(110)", "bare rutile TiO₂(110)", "bare α-MoO₃(010)", "bare β-Ga₂O₃(010)"], "about": "A model of a step in thermal atomic layer etching. Materials and reagents are varied systematically, so this pair needn't be a known or workable etch. A star marks what is bound to the surface. Each gas is the one written molecule, though some would condense or form dimers, as those of Al and Ga do strongly. Plane-wave PAW DFT on slabs in the DFT code, with no zero-point terms. A learned potential proposed the structures, r²SCAN+rVV10 converged them, and any other method is a single point on those. This sort of step hasn't been checked against measurements on surfaces. RPBE has no dispersion term, so can put a state that dispersion binds, as it does a large adsorbed molecule, far too high. The methods' agreement is therefore also counted without it. A search with twice the effort and another seed led DFT to a highest saddle or a product over 0.1 eV lower in 8 of 28 repeated cases (by up to 1.19 eV), and to another sort of outcome in 3. On bare oxides alone, it found a lower one in 4 of 7. Products in which the halogen has also taken the site of one of the surface's O weren't sought, so the series leave out the few that turned up. "}], "members": [{"member": "amorphous SiO₂ with 1.4 free OH per nm²", "note": "O* + PCl₃ → O–PCl₂* + Cl*. The reacting Si is in a strained three-membered ring, so it's probably more reactive than most of a silica surface. It's on the prepared surface, which can rebuild to a lower form. Its own record lists a doubt.", "r²SCAN+rVV10": -0.61, "CCSD(T) on a cluster": -0.67, "HSE06-D3(BJ)": -0.74, "rev-vdW-DF2": -0.55, "RPBE": 0.43, "ωB97M-V": -0.68}, {"member": "bare MgO(100)", "note": "O* + PCl₃ → O–PCl₂* + Cl*. The gas is bound as an adduct, by its P to the surface's O. Its own record lists a doubt.", "r²SCAN+rVV10": -1.59, "HSE06-D3(BJ)": -1.89, "rev-vdW-DF2": -1.36, "RPBE": -0.45, "ωB97M-V": -1.54}, {"member": "bare amorphous Al₂O₃", "note": "O* + PCl₃ → O–PCl₂* + Cl*. Its own record lists a doubt.", "r²SCAN+rVV10": -0.8, "HSE06-D3(BJ)": -0.86, "rev-vdW-DF2": -0.74, "RPBE": -0.18, "ωB97M-V": -0.72}, {"member": "bare bixbyite In₂O₃(111)", "note": "O* + PCl₃ → O–PCl₂* + Cl*. The ligand lands beside the reacting atom. Its own record lists a doubt.", "r²SCAN+rVV10": -0.86, "HSE06-D3(BJ)": -0.93, "rev-vdW-DF2": -0.63, "RPBE": 0.27}, {"member": "bare bixbyite Y₂O₃(111)", "note": "O* + PCl₃ → O–PCl₂* + Cl*. The gas is bound as an adduct, by its P to the surface's O. The ligand lands beside the reacting atom. Its own record lists a doubt.", "r²SCAN+rVV10": -1.04, "HSE06-D3(BJ)": -1.27, "rev-vdW-DF2": -0.81, "RPBE": 0.09, "ωB97M-V": -0.94}, {"member": "bare monoclinic HfO₂(-111)", "note": "O* + PCl₃ → O–PCl₂* + Cl*. The gas is bound as an adduct, by its P to the surface's O. The ligand lands beside the reacting atom.", "r²SCAN+rVV10": -1.12, "HSE06-D3(BJ)": -1.26, "rev-vdW-DF2": -0.9, "RPBE": 0.33, "ωB97M-V": -1.12}, {"member": "bare monoclinic ZrO₂(-111)", "note": "O* + PCl₃ → O–PCl₂* + Cl*. The gas is bound as an adduct, by its P to the surface's O. The ligand lands beside the reacting atom. Its own record lists a doubt.", "r²SCAN+rVV10": -1.05, "HSE06-D3(BJ)": -1.24, "rev-vdW-DF2": -0.86, "RPBE": 0.35, "ωB97M-V": -1.06}, {"member": "bare rutile SnO₂(110)", "note": "O* + PCl₃ → O–PCl₂* + Cl*. The gas is bound as an adduct, by its P to the surface's O. It has all but taken an O from the surface. HSE06-D3(BJ) is less sure here. Its own record lists a doubt.", "r²SCAN+rVV10": -2.02, "HSE06-D3(BJ)": -1.95, "rev-vdW-DF2": -2.31, "RPBE": -1.41}, {"member": "bare rutile TiO₂(110)", "note": "O* + PCl₃ → O–PCl₂* + Cl*. The gas is bound as an adduct, by its P to the surface's O. An electron has already passed. The gap all but closes on the way. HSE06-D3(BJ), RPBE and rev-vdW-DF2 are less sure here. Its own record lists a doubt.", "r²SCAN+rVV10": -0.84, "HSE06-D3(BJ)": -0.65, "rev-vdW-DF2": -0.51, "RPBE": 1.27}, {"member": "bare α-MoO₃(010)", "note": "O* + PCl₃ → O–PCl₂* + Cl*. The gas is bound as an adduct, by its P to the surface's O. An electron has already passed. It has all but taken an O from the surface. HSE06-D3(BJ) is less sure here. Its own record lists a doubt.", "r²SCAN+rVV10": -1.3, "HSE06-D3(BJ)": -1.29, "rev-vdW-DF2": -1.03, "RPBE": -0.07}, {"member": "bare β-Ga₂O₃(010)", "note": "O* + PCl₃ → O–PCl₂* + Cl*. The gas is bound as an adduct, by its P to the surface's O. It's on the prepared surface, which can rebuild to a lower form.", "r²SCAN+rVV10": -1.34, "HSE06-D3(BJ)": -1.41, "rev-vdW-DF2": -1.04, "RPBE": 0.07, "ωB97M-V": -1.18}], "agreement": {"margin": 0.03, "all methods but CCSD(T) on a cluster and RPBE": {"on_each_member's_sign": {"agree": 11, "disagree": 0}, "on_each_pair's_order": {"agree": 45, "disagree": 3, "too_close_to_tell": 7}}, "all methods": {"on_each_member's_sign": {"agree": 4, "disagree": 7}, "on_each_pair's_order": {"agree": 37, "disagree": 13, "too_close_to_tell": 5}}, "HSE06-D3(BJ) against r²SCAN+rVV10": {"on_each_member's_sign": {"agree": 11, "disagree": 0}, "on_each_pair's_order": {"agree": 47, "disagree": 2, "too_close_to_tell": 6}, "mean_difference": -0.0836, "mean_absolute_difference_as_percent_of_the_mean_size": 11.6, "mean_absolute_difference_in_changes_between_members_as_percent_of_their_mean_size": 35.3}, "rev-vdW-DF2 against r²SCAN+rVV10": {"on_each_member's_sign": {"agree": 11, "disagree": 0}, "on_each_pair's_order": {"agree": 49, "disagree": 3, "too_close_to_tell": 3}, "mean_difference": 0.166, "mean_absolute_difference_as_percent_of_the_mean_size": 19.2, "mean_absolute_difference_in_changes_between_members_as_percent_of_their_mean_size": 37.7}, "ωB97M-V against r²SCAN+rVV10": {"on_each_member's_sign": {"agree": 7, "disagree": 0}, "on_each_pair's_order": {"agree": 20, "disagree": 0, "too_close_to_tell": 1}, "mean_difference": 0.0443, "mean_absolute_difference_as_percent_of_the_mean_size": 6.2, "mean_absolute_difference_in_changes_between_members_as_percent_of_their_mean_size": 24.1}, "RPBE against r²SCAN+rVV10": {"on_each_member's_sign": {"agree": 4, "disagree": 7}, "on_each_pair's_order": {"agree": 39, "disagree": 12, "too_close_to_tell": 4}, "mean_difference": 1.21, "mean_absolute_difference_as_percent_of_the_mean_size": 105.6, "mean_absolute_difference_in_changes_between_members_as_percent_of_their_mean_size": 99.2}}}, {"quantity": "the reaction energy, in eV", "methods_and_checks": [{"for": ["amorphous SiO₂ with 1.4 free OH per nm²"], "about": "A model of a step in thermal atomic layer etching. Materials and reagents are varied systematically, so this pair needn't be a known or workable etch. A star marks what is bound to the surface. Each gas is the one written molecule, though some would condense or form dimers, as those of Al and Ga do strongly. Plane-wave PAW DFT on slabs in the DFT code, with no zero-point terms. A learned potential proposed the structures, r²SCAN+rVV10 converged them, and any other method is a single point on those. This sort of step hasn't been checked against measurements on surfaces. RPBE has no dispersion term, so can put a state that dispersion binds, as it does a large adsorbed molecule, far too high. The methods' agreement is therefore also counted without it. A value “on a cluster” is a hybrid's on the slab, corrected to the named method on a cluster that is cut from it, and so isn't independent of that hybrid's. A search with twice the effort and another seed led DFT to a highest saddle or a product over 0.1 eV lower in 8 of 28 repeated cases (by up to 1.19 eV), and to another sort of outcome in 3. On bare oxides alone, it found a lower one in 4 of 7. Products in which the halogen has also taken the site of one of the surface's O weren't sought, so the series leave out the few that turned up. "}, {"for": ["bare MgO(100)", "bare amorphous Al₂O₃", "bare amorphous HfO₂", "bare bixbyite In₂O₃(111)", "bare bixbyite Y₂O₃(111)", "bare monoclinic HfO₂(-111)", "bare monoclinic ZrO₂(-111)", "bare rutile SnO₂(110)", "bare rutile TiO₂(110)", "bare wurtzite ZnO(10-10)", "bare α-Al₂O₃(0001)", "bare α-MoO₃(010)", "bare β-Ga₂O₃(010)"], "about": "A model of a step in thermal atomic layer etching. Materials and reagents are varied systematically, so this pair needn't be a known or workable etch. A star marks what is bound to the surface. Each gas is the one written molecule, though some would condense or form dimers, as those of Al and Ga do strongly. Plane-wave PAW DFT on slabs in the DFT code, with no zero-point terms. A learned potential proposed the structures, r²SCAN+rVV10 converged them, and any other method is a single point on those. This sort of step hasn't been checked against measurements on surfaces. RPBE has no dispersion term, so can put a state that dispersion binds, as it does a large adsorbed molecule, far too high. The methods' agreement is therefore also counted without it. A search with twice the effort and another seed led DFT to a highest saddle or a product over 0.1 eV lower in 8 of 28 repeated cases (by up to 1.19 eV), and to another sort of outcome in 3. On bare oxides alone, it found a lower one in 4 of 7. Products in which the halogen has also taken the site of one of the surface's O weren't sought, so the series leave out the few that turned up. "}], "members": [{"member": "amorphous SiO₂ with 1.4 free OH per nm²", "note": "O* + PCl₃ → O–PCl₂* + Cl*. The reacting Si is in a strained three-membered ring, so it's probably more reactive than most of a silica surface. It's on the prepared surface, which can rebuild to a lower form. It's to the lowest product that was found, and not the path's own. Its own record lists a doubt.", "r²SCAN+rVV10": -1.74, "HSE06-D3(BJ)": -1.82, "rev-vdW-DF2": -1.42, "RPBE": -0.39, "ωB97M-V": -1.77}, {"member": "bare MgO(100)", "note": "O* + PCl₃ → O–PCl₂* + Cl*. Its own record lists a doubt.", "r²SCAN+rVV10": -1.1, "HSE06-D3(BJ)": -1.44, "rev-vdW-DF2": -0.8, "RPBE": 0.0, "ωB97M-V": -1.11}, {"member": "bare amorphous Al₂O₃", "note": "O* + PCl₃ → O–PCl₂* + Cl*. It's to the lowest product that was found, and not the path's own. In that product the ligand is mainly on another metal atom than the reacting one. Its own record lists a doubt.", "r²SCAN+rVV10": -3.05, "HSE06-D3(BJ)": -3.15, "rev-vdW-DF2": -2.81, "RPBE": -1.88, "ωB97M-V": -3.19}, {"member": "bare amorphous HfO₂", "note": "O* + PCl₃ → O–PCl₂* + Cl*. It's to the lowest product that was found, and not the path's own. Its own record lists a doubt.", "r²SCAN+rVV10": -3.57, "HSE06-D3(BJ)": -3.72, "rev-vdW-DF2": -3.12, "RPBE": -1.84, "ωB97M-V": -3.71}, {"member": "bare bixbyite In₂O₃(111)", "note": "O* + PCl₃ → O–PCl₂* + Cl*. It's to the lowest product that was found, and not the path's own. In that product the ligand is mainly on another metal atom than the reacting one. Its own record lists a doubt.", "r²SCAN+rVV10": -3.42, "HSE06-D3(BJ)": -3.51, "rev-vdW-DF2": -2.9, "RPBE": -1.76}, {"member": "bare bixbyite Y₂O₃(111)", "note": "O* + PCl₃ → O–PCl₂* + Cl*. It's to the lowest product that was found, and not the path's own. In that product the ligand is mainly on another metal atom than the reacting one. Its own record lists a doubt.", "r²SCAN+rVV10": -4.17, "HSE06-D3(BJ)": -4.32, "rev-vdW-DF2": -3.77, "RPBE": -2.83, "ωB97M-V": -4.26}, {"member": "bare monoclinic HfO₂(-111)", "note": "O* + PCl₃ → O–PCl₂* + Cl*. It's to the lowest product that was found, and not the path's own. In that product the ligand is mainly on another metal atom than the reacting one.", "r²SCAN+rVV10": -3.03, "HSE06-D3(BJ)": -3.15, "rev-vdW-DF2": -2.56, "RPBE": -1.06, "ωB97M-V": -3.2}, {"member": "bare monoclinic ZrO₂(-111)", "note": "O* + PCl₃ → O–PCl₂* + Cl*. It's to the lowest product that was found, and not the path's own. In that product the ligand is mainly on another metal atom than the reacting one. Its own record lists a doubt. r²SCAN+rVV10 chose that product, and in RPBE the path's own is lower.", "r²SCAN+rVV10": -3.02, "HSE06-D3(BJ)": -3.17, "rev-vdW-DF2": -2.58, "RPBE": -1.06, "ωB97M-V": -3.21}, {"member": "bare rutile SnO₂(110)", "note": "O* + PCl₃ → O–PCl₂* + Cl*. It's to the lowest product that was found, and not the path's own. Its own record lists a doubt.", "r²SCAN+rVV10": -3.01, "HSE06-D3(BJ)": -3.12, "rev-vdW-DF2": -2.54, "RPBE": -1.25}, {"member": "bare rutile TiO₂(110)", "note": "O* + PCl₃ → O–PCl₂* + Cl*. The gap all but closes on the way. It's to the lowest product that was found, and not the path's own. Its own record lists a doubt.", "r²SCAN+rVV10": -2.09, "HSE06-D3(BJ)": -2.26, "rev-vdW-DF2": -1.82, "RPBE": -0.54}, {"member": "bare wurtzite ZnO(10-10)", "note": "O* + PCl₃ → O–PCl₂* + Cl*. Its own record lists a doubt.", "r²SCAN+rVV10": -2.97, "HSE06-D3(BJ)": -3.07, "rev-vdW-DF2": -2.6, "RPBE": -1.59, "ωB97M-V": -3.1}, {"member": "bare α-Al₂O₃(0001)", "note": "O* + PCl₃ → O–PCl₂* + Cl*. It's to the lowest product that was found, and not the path's own. Its own record lists a doubt.", "r²SCAN+rVV10": -1.99, "HSE06-D3(BJ)": -2.12, "rev-vdW-DF2": -1.79, "RPBE": -1.03, "ωB97M-V": -1.97}, {"member": "bare α-MoO₃(010)", "note": "O* + PCl₃ → O–PCl₂* + Cl*. HSE06-D3(BJ), RPBE and rev-vdW-DF2 are less sure here. Its own record lists a doubt.", "r²SCAN+rVV10": -0.21, "HSE06-D3(BJ)": -0.76, "rev-vdW-DF2": 0.42, "RPBE": 1.63}, {"member": "bare β-Ga₂O₃(010)", "note": "O* + PCl₃ → O–PCl₂* + Cl*. It's on the prepared surface, which can rebuild to a lower form.", "r²SCAN+rVV10": -3.48, "HSE06-D3(BJ)": -3.58, "rev-vdW-DF2": -3.03, "RPBE": -1.94, "ωB97M-V": -3.54}], "agreement": {"margin": 0.03, "all methods but RPBE": {"on_each_member's_sign": {"agree": 13, "disagree": 1}, "on_each_pair's_order": {"agree": 81, "disagree": 2, "too_close_to_tell": 8}}, "all methods": {"on_each_member's_sign": {"agree": 12, "disagree": 1, "too_close_to_tell": 1}, "on_each_pair's_order": {"agree": 76, "disagree": 8, "too_close_to_tell": 7}}, "HSE06-D3(BJ) against r²SCAN+rVV10": {"on_each_member's_sign": {"agree": 14, "disagree": 0}, "on_each_pair's_order": {"agree": 85, "disagree": 0, "too_close_to_tell": 6}, "mean_difference": -0.167, "mean_absolute_difference_as_percent_of_the_mean_size": 6.4, "mean_absolute_difference_in_changes_between_members_as_percent_of_their_mean_size": 9.3}, "rev-vdW-DF2 against r²SCAN+rVV10": {"on_each_member's_sign": {"agree": 13, "disagree": 1}, "on_each_pair's_order": {"agree": 82, "disagree": 2, "too_close_to_tell": 7}, "mean_difference": 0.395, "mean_absolute_difference_as_percent_of_the_mean_size": 15.0, "mean_absolute_difference_in_changes_between_members_as_percent_of_their_mean_size": 11.5}, "ωB97M-V against r²SCAN+rVV10": {"on_each_member's_sign": {"agree": 10, "disagree": 0}, "on_each_pair's_order": {"agree": 42, "disagree": 0, "too_close_to_tell": 3}, "mean_difference": -0.094, "mean_absolute_difference_as_percent_of_the_mean_size": 3.5, "mean_absolute_difference_in_changes_between_members_as_percent_of_their_mean_size": 8.0}, "RPBE against r²SCAN+rVV10": {"on_each_member's_sign": {"agree": 12, "disagree": 1, "too_close_to_tell": 1}, "on_each_pair's_order": {"agree": 77, "disagree": 7, "too_close_to_tell": 7}, "mean_difference": 1.52, "mean_absolute_difference_as_percent_of_the_mean_size": 57.8, "mean_absolute_difference_in_changes_between_members_as_percent_of_their_mean_size": 31.4}}}]}